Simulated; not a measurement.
{"formula": "Ba3Rh7Si2", "space_group": "R-3m", "property": "plasma frequency and Fermi velocity", "method": {"name": "r²SCAN", "program": "The DFT code and BoltzTraP2 26.3.1", "known_error": "In our tests on 28 metals, its plasma frequencies missed the measured ones by 13% in the median and were mostly too high, most of all in the magnets Fe and FeSn, at 1.7 and 2.6 times the measured."}, "notes": ["BoltzTraP2 interpolated the bands from 786 irreducible k-points. The sums over the Fermi surface are at 300 K, without spin–orbit coupling. The plasma frequency is Drude's, unscreened. All electrons are taken to have one mean free path λ, which isn't calculated. Correlations that make electrons heavier are left out."], "structure": {"cell": {"a": 5.756, "c": 23.891}, "sites": [["Ba", "3a", 0, 0, 0], ["Ba", "6c", 0, 0, 0.1421], ["Rh", "3b", 0, 0, 0.5], ["Rh", "18h", 0.1602, 0.8398, 0.4042], ["Si", "6c", 0, 0, 0.3309]], "relaxed_in": "r²SCAN", "starting_structure": "a guess, made by putting other elements into another crystal's structure, and relaxing or resizing it with learned potentials"}, "values": {"plasma_frequency_eV": 2.63, "rms_fermi_velocity_1e5_m_per_s": 3.0, "resistivity_times_mean_free_path_1e-16_ohm_m2": 23.4, "lowest_plasma_frequency_eV": 2.58, "highest_plasma_frequency_eV": 2.72, "resistivity_times_mean_free_path_along_best_axis_1e-16_ohm_m2": 22.0, "resistivity_times_mean_free_path_along_worst_axis_1e-16_ohm_m2": 24.1}, "ground_state": {"method": "r²SCAN", "program": "dft", "energy_above_hull_meV_per_atom": 0, "magnetic_order": "none"}, "notes_on_the_results": {"notes": ["The plasma frequency is 2.58 eV in the ab plane and 2.72 along c, with a root mean square of 2.63. On their own k-mesh, these sums have 0.56 states per eV and atom at the Fermi level.", "The resistivity times λ is 24.1 × 10⁻¹⁶ Ω m² in the ab plane and 22.0 along c, with a harmonic mean of 23.4."]}, "run_times": {"this_property": ["r²SCAN single point with band energies (12 atoms, 196 k-points, bands at 40 k-points): 20 s on 4 vCPUs (AMD EPYC).", "r²SCAN single point with band energies, 4 runs (12 atoms, 196 k-points): from 15 s (bands at 133 k-points) to 30 s (bands at 786 k-points) on 16 vCPUs (AMD EPYC), summing to 97 s.", "BoltzTraP2, band interpolation and Boltzmann transport, 3 runs (12 atoms, 8 bands): from 4 s (40 irreducible k-points) to 7 s (786 irreducible k-points) on 4 vCPUs (AMD EPYC), summing to 15 s.", "Together these used 28 vCPU-minutes."]}}